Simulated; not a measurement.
{"series": "The 180° wall on (010), with the tetragonal pattern reversed and the polar layers in register, which is locally Pbca, moving so that the threefold oxygens pass through the cations' plane, into the next tetrahedron along c, with H in place of O, with a charge of +1, at (0.25, 0.25, 0.25) of the non-polar parent's cell, in a supercell of 168 sites", "what_changes": "the crystal", "about": "These values are gathered from the members' own records, and the series may have further members that aren't given here. A pair of members is compared in the methods that have both. The methods disagree on it if two put it in opposite orders, each by more than any stated margin, and it's otherwise too close to tell if one is within that margin. Signs are counted likewise. A percentage is null where the mean size is within the margin. Agreement between methods doesn't show that they're right.", "quantities": [{"quantity": "the defect's binding energy to the wall, in eV", "methods_and_checks": ["Plane-wave PAW DFT at 0 K in the DFT code. The structures are r²SCAN+rVV10's, and the other methods are single points on those, scaled to their own lattices. No measured binding energy was found. In cells of 1.5 to 2.25 times the area, those of 54 cases in wurtzites changed on average by 7% of their mean size (one more took another form), three in PbTiO₃ by 27% and nine in HfO₂ by 23%."], "members": [{"member": "HfO₂", "r²SCAN+rVV10": -0.001, "r²SCAN": -0.002, "PBEsol": -0.001, "LDA": -0.001, "HSE06": -0.002}, {"member": "Hf₀.₅Zr₀.₅O₂ (ordered, in planes that alternate along c)", "r²SCAN+rVV10": -0.005, "r²SCAN": -0.007, "PBEsol": -0.003, "LDA": 0.0, "HSE06": -0.009}], "agreement": {"margin": 0.02, "all methods": {"on_each_member's_sign": {"agree": 0, "disagree": 0, "too_close_to_tell": 2}, "on_each_pair's_order": {"agree": 0, "disagree": 0, "too_close_to_tell": 1}}, "r²SCAN against r²SCAN+rVV10": {"on_each_member's_sign": {"agree": 0, "disagree": 0, "too_close_to_tell": 2}, "on_each_pair's_order": {"agree": 0, "disagree": 0, "too_close_to_tell": 1}, "mean_difference": -0.0015, "mean_absolute_difference_as_percent_of_the_mean_size": null, "mean_absolute_difference_in_changes_between_members_as_percent_of_their_mean_size": null}, "PBEsol against r²SCAN+rVV10": {"on_each_member's_sign": {"agree": 0, "disagree": 0, "too_close_to_tell": 2}, "on_each_pair's_order": {"agree": 0, "disagree": 0, "too_close_to_tell": 1}, "mean_difference": 0.001, "mean_absolute_difference_as_percent_of_the_mean_size": null, "mean_absolute_difference_in_changes_between_members_as_percent_of_their_mean_size": null}, "LDA against r²SCAN+rVV10": {"on_each_member's_sign": {"agree": 0, "disagree": 0, "too_close_to_tell": 2}, "on_each_pair's_order": {"agree": 0, "disagree": 0, "too_close_to_tell": 1}, "mean_difference": 0.0025, "mean_absolute_difference_as_percent_of_the_mean_size": null, "mean_absolute_difference_in_changes_between_members_as_percent_of_their_mean_size": null}, "HSE06 against r²SCAN+rVV10": {"on_each_member's_sign": {"agree": 0, "disagree": 0, "too_close_to_tell": 2}, "on_each_pair's_order": {"agree": 0, "disagree": 0, "too_close_to_tell": 1}, "mean_difference": -0.0025, "mean_absolute_difference_as_percent_of_the_mean_size": null, "mean_absolute_difference_in_changes_between_members_as_percent_of_their_mean_size": null}}}, {"quantity": "the barrier of the step through the defect, as the mean of its two directions, less the clean wall's, in eV", "methods_and_checks": ["Plane-wave PAW DFT at 0 K in the DFT code. The structures are r²SCAN+rVV10's, and the other methods are single points on those, scaled to their own lattices. These barriers are for a periodic cell, and none has been checked against a measurement. In AlN eight defects' effects on one changed by 100% of their mean size, on average, in a cell of twice the area."], "members": [{"member": "HfO₂", "r²SCAN+rVV10": 0.188, "r²SCAN": 0.198, "PBEsol": 0.172, "LDA": 0.159, "HSE06": 0.2}, {"member": "Hf₀.₅Zr₀.₅O₂ (ordered, in planes that alternate along c)", "r²SCAN+rVV10": 0.173, "r²SCAN": 0.181, "PBEsol": 0.159, "LDA": 0.148, "HSE06": 0.187}], "agreement": {"margin": 0.02, "all methods": {"on_each_member's_sign": {"agree": 2, "disagree": 0}, "on_each_pair's_order": {"agree": 0, "disagree": 0, "too_close_to_tell": 1}}, "r²SCAN against r²SCAN+rVV10": {"on_each_member's_sign": {"agree": 2, "disagree": 0}, "on_each_pair's_order": {"agree": 0, "disagree": 0, "too_close_to_tell": 1}, "mean_difference": 0.009, "mean_absolute_difference_as_percent_of_the_mean_size": 5.0, "mean_absolute_difference_in_changes_between_members_as_percent_of_their_mean_size": null}, "PBEsol against r²SCAN+rVV10": {"on_each_member's_sign": {"agree": 2, "disagree": 0}, "on_each_pair's_order": {"agree": 0, "disagree": 0, "too_close_to_tell": 1}, "mean_difference": -0.015, "mean_absolute_difference_as_percent_of_the_mean_size": 8.3, "mean_absolute_difference_in_changes_between_members_as_percent_of_their_mean_size": null}, "LDA against r²SCAN+rVV10": {"on_each_member's_sign": {"agree": 2, "disagree": 0}, "on_each_pair's_order": {"agree": 0, "disagree": 0, "too_close_to_tell": 1}, "mean_difference": -0.027, "mean_absolute_difference_as_percent_of_the_mean_size": 15.0, "mean_absolute_difference_in_changes_between_members_as_percent_of_their_mean_size": null}, "HSE06 against r²SCAN+rVV10": {"on_each_member's_sign": {"agree": 2, "disagree": 0}, "on_each_pair's_order": {"agree": 0, "disagree": 0, "too_close_to_tell": 1}, "mean_difference": 0.013, "mean_absolute_difference_as_percent_of_the_mean_size": 7.2, "mean_absolute_difference_in_changes_between_members_as_percent_of_their_mean_size": null}}}, {"quantity": "the highest climb to pass the defect, in the harder direction, less the clean wall's barrier, in eV", "methods_and_checks": ["Plane-wave PAW DFT at 0 K in the DFT code. The structures are r²SCAN+rVV10's, and the other methods are single points on those, scaled to their own lattices. These barriers are for a periodic cell, and none has been checked against a measurement. In AlN eight defects' effects on one changed by 100% of their mean size, on average, in a cell of twice the area."], "members": [{"member": "HfO₂", "r²SCAN+rVV10": 0.225, "r²SCAN": 0.242, "PBEsol": 0.203, "LDA": 0.184, "HSE06": 0.247}, {"member": "Hf₀.₅Zr₀.₅O₂ (ordered, in planes that alternate along c)", "r²SCAN+rVV10": 0.206, "r²SCAN": 0.223, "PBEsol": 0.186, "LDA": 0.167, "HSE06": 0.236}], "agreement": {"margin": 0.02, "all methods": {"on_each_member's_sign": {"agree": 2, "disagree": 0}, "on_each_pair's_order": {"agree": 0, "disagree": 0, "too_close_to_tell": 1}}, "r²SCAN against r²SCAN+rVV10": {"on_each_member's_sign": {"agree": 2, "disagree": 0}, "on_each_pair's_order": {"agree": 0, "disagree": 0, "too_close_to_tell": 1}, "mean_difference": 0.017, "mean_absolute_difference_as_percent_of_the_mean_size": 7.9, "mean_absolute_difference_in_changes_between_members_as_percent_of_their_mean_size": null}, "PBEsol against r²SCAN+rVV10": {"on_each_member's_sign": {"agree": 2, "disagree": 0}, "on_each_pair's_order": {"agree": 0, "disagree": 0, "too_close_to_tell": 1}, "mean_difference": -0.021, "mean_absolute_difference_as_percent_of_the_mean_size": 9.7, "mean_absolute_difference_in_changes_between_members_as_percent_of_their_mean_size": null}, "LDA against r²SCAN+rVV10": {"on_each_member's_sign": {"agree": 2, "disagree": 0}, "on_each_pair's_order": {"agree": 0, "disagree": 0, "too_close_to_tell": 1}, "mean_difference": -0.04, "mean_absolute_difference_as_percent_of_the_mean_size": 18.6, "mean_absolute_difference_in_changes_between_members_as_percent_of_their_mean_size": null}, "HSE06 against r²SCAN+rVV10": {"on_each_member's_sign": {"agree": 2, "disagree": 0}, "on_each_pair's_order": {"agree": 0, "disagree": 0, "too_close_to_tell": 1}, "mean_difference": 0.026, "mean_absolute_difference_as_percent_of_the_mean_size": 12.1, "mean_absolute_difference_in_changes_between_members_as_percent_of_their_mean_size": null}}}]}